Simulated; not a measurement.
{"series": "Clusters of 3 atoms on Si(110), with one H on each top Si atom", "what_changes": "the metal", "about": "These values are gathered from the members' own records, and the series may have further members that aren't given here. A pair of members is compared in the methods that have both. The methods disagree on it if two put it in opposite orders, each by more than any stated margin, and it's otherwise too close to tell if one is within that margin. Signs are counted likewise. A percentage is null where the mean size is within the margin. Agreement between methods doesn't show that they're right.", "quantities": [{"quantity": "binding per atom, against lone adatoms, in eV", "methods_and_checks": ["Slab DFT in our DFT code, on the lowest flat and heaped clusters that a search with learned potentials and DFT found. Each semilocal method relaxed those, and any hybrid's or VASP's values are single points. A positive binding is a gain. One that breaks or much stretches a bond of the slab counts as reacted, and is used only where no other was found, or where most clusters react. A cluster is heaped if an atom sits on top of others, or stands over 1.2 Å above one and clearly further from the slab, so an upright one counts. Any other is called flat, and can be tilted, puckered or even three-dimensional. Either may be a saddle. This method missed our own marks against measurements. In r²SCAN+rVV10, dimers' binding on metals had a median error of 47% (0.09 eV; always guessing the measured median gives 34%), too strong in 6 of 14, with the right sign in 10 of 11 changes over 0.1 eV. Lone atoms' binding, nearly all on metals, had a median error of 26% (0.53 eV; always guessing the measured median gives 15%), too strong in 21 of 26, with the right sign in 48 of 62 changes over 0.1 eV. Whether the flat cluster of six is the lower gave the observed wetting in 50 of 59 pairs, and wrongly said 'wets' in 9 and 'does not wet' in 0, while guessing that metals alone are wetted gets 50. No nitride, silica or passivated face was among these. The search can miss a form's lowest cluster, and the slab, its mesh or a sheet's cell can be too small. A search of twice the effort from another seed, on 25 random pairs whose surface mostly stays intact, ended over 0.1 eV lower for 8 of 129 structures and as much higher for 1 (by at most 1.2 eV, or 11% of that one's binding against free atoms). It found 6 forms that the first hadn't, and missed 3. With a denser mesh (and a metal one layer thicker) or a wider sheet, the binding per atom of 12 clusters of four against free atoms moved by at most 0.09 eV (2%). Heaped less flat moved by at most 0.11 eV (10% of its mean size), but for one case whose new search missed the lowest heap, by 2.0 eV."], "members": [{"member": "Co", "note": "The cluster that the energies use lies wholly beneath the slab's top layer, so they say nothing of how the metal binds to this surface or wets it. The surface reacts, and a lower structure may well have been missed.", "r²SCAN+rVV10": 0.33, "PBEsol": 0.45, "rev-vdW-DF2": 0.42}, {"member": "Cu", "note": "A reacted structure lies 2.1 eV lower in r²SCAN+rVV10. Its own record lists doubts.", "r²SCAN+rVV10": 0.39, "rev-vdW-DF2": 0.55}, {"member": "Rh", "note": "The cluster that the energies use lies wholly beneath the slab's top layer, so they say nothing of how the metal binds to this surface or wets it. The surface reacts, and a lower structure may well have been missed.", "r²SCAN+rVV10": 0.56, "PBEsol": 0.56, "rev-vdW-DF2": 0.62}], "agreement": {"margin": 0.04, "all methods": {"on_each_member's_sign": {"agree": 3, "disagree": 0}, "on_each_pair's_order": {"agree": 3, "disagree": 0}}, "rev-vdW-DF2 against r²SCAN+rVV10": {"on_each_member's_sign": {"agree": 3, "disagree": 0}, "on_each_pair's_order": {"agree": 3, "disagree": 0}, "mean_difference": 0.103, "mean_absolute_difference_as_percent_of_the_mean_size": 24.2, "mean_absolute_difference_in_changes_between_members_as_percent_of_their_mean_size": 43.5}, "PBEsol against r²SCAN+rVV10": {"on_each_member's_sign": {"agree": 2, "disagree": 0}, "on_each_pair's_order": {"agree": 1, "disagree": 0}, "mean_difference": 0.06, "mean_absolute_difference_as_percent_of_the_mean_size": 13.5, "mean_absolute_difference_in_changes_between_members_as_percent_of_their_mean_size": 52.2}}}, {"quantity": "energy per atom over the bulk metal, in eV", "methods_and_checks": ["Slab DFT in our DFT code, on the lowest flat and heaped clusters that a search with learned potentials and DFT found. Each semilocal method relaxed those, and any hybrid's or VASP's values are single points. A positive binding is a gain. One that breaks or much stretches a bond of the slab counts as reacted, and is used only where no other was found, or where most clusters react. A cluster is heaped if an atom sits on top of others, or stands over 1.2 Å above one and clearly further from the slab, so an upright one counts. Any other is called flat, and can be tilted, puckered or even three-dimensional. Either may be a saddle. This method missed our own marks against measurements. In r²SCAN+rVV10, dimers' binding on metals had a median error of 47% (0.09 eV; always guessing the measured median gives 34%), too strong in 6 of 14, with the right sign in 10 of 11 changes over 0.1 eV. Lone atoms' binding, nearly all on metals, had a median error of 26% (0.53 eV; always guessing the measured median gives 15%), too strong in 21 of 26, with the right sign in 48 of 62 changes over 0.1 eV. Whether the flat cluster of six is the lower gave the observed wetting in 50 of 59 pairs, and wrongly said 'wets' in 9 and 'does not wet' in 0, while guessing that metals alone are wetted gets 50. No nitride, silica or passivated face was among these. The search can miss a form's lowest cluster, and the slab, its mesh or a sheet's cell can be too small. A search of twice the effort from another seed, on 25 random pairs whose surface mostly stays intact, ended over 0.1 eV lower for 8 of 129 structures and as much higher for 1 (by at most 1.2 eV, or 11% of that one's binding against free atoms). It found 6 forms that the first hadn't, and missed 3. With a denser mesh (and a metal one layer thicker) or a wider sheet, the binding per atom of 12 clusters of four against free atoms moved by at most 0.09 eV (2%). Heaped less flat moved by at most 0.11 eV (10% of its mean size), but for one case whose new search missed the lowest heap, by 2.0 eV."], "members": [{"member": "Co", "note": "The cluster that the energies use lies wholly beneath the slab's top layer, so they say nothing of how the metal binds to this surface or wets it. The surface reacts, and a lower structure may well have been missed.", "r²SCAN+rVV10": 1.26, "PBEsol": 0.79, "rev-vdW-DF2": 1.16}, {"member": "Cu", "note": "A reacted structure lies 2.1 eV lower in r²SCAN+rVV10. Its own record lists doubts.", "r²SCAN+rVV10": 1.96, "rev-vdW-DF2": 1.71}, {"member": "Ir", "note": "The surface reacts, and a lower structure may well have been missed.", "r²SCAN+rVV10": 1.09, "PBEsol": 0.74, "rev-vdW-DF2": 1.04}, {"member": "Mo", "note": "The surface reacts, and a lower structure may well have been missed.", "r²SCAN+rVV10": 2.27, "PBEsol": 2.02, "rev-vdW-DF2": 2.19}, {"member": "Rh", "note": "The cluster that the energies use lies wholly beneath the slab's top layer, so they say nothing of how the metal binds to this surface or wets it. The surface reacts, and a lower structure may well have been missed.", "r²SCAN+rVV10": 0.6, "PBEsol": 0.28, "rev-vdW-DF2": 0.69}, {"member": "Ru", "note": "The surface reacts, and a lower structure may well have been missed.", "r²SCAN+rVV10": 1.36, "PBEsol": 0.98, "rev-vdW-DF2": 1.46}, {"member": "W", "note": "The surface reacts, and a lower structure may well have been missed.", "r²SCAN+rVV10": 2.79, "PBEsol": 2.39, "rev-vdW-DF2": 2.66}], "agreement": {"margin": 0.04, "all methods": {"on_each_member's_sign": {"agree": 7, "disagree": 0}, "on_each_pair's_order": {"agree": 21, "disagree": 0}}, "rev-vdW-DF2 against r²SCAN+rVV10": {"on_each_member's_sign": {"agree": 7, "disagree": 0}, "on_each_pair's_order": {"agree": 21, "disagree": 0}, "mean_difference": -0.06, "mean_absolute_difference_as_percent_of_the_mean_size": 7.1, "mean_absolute_difference_in_changes_between_members_as_percent_of_their_mean_size": 16.0}, "PBEsol against r²SCAN+rVV10": {"on_each_member's_sign": {"agree": 6, "disagree": 0}, "on_each_pair's_order": {"agree": 15, "disagree": 0}, "mean_difference": -0.362, "mean_absolute_difference_as_percent_of_the_mean_size": 23.2, "mean_absolute_difference_in_changes_between_members_as_percent_of_their_mean_size": 9.4}}}]}